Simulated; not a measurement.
{"material": "I4₁/amd YSi₂(001) on Pm-3m SrZrO₃(100)", "family": "metals on semiconductors and insulators", "design": {"substrate": "SrZrO3 Pm-3m", "film": "YSi2", "fit": 1}, "method": "One abrupt interface between two stoichiometric slabs in vacuum, at 0 K, with the film strained to the substrate. Indices are on the axes of each space group's standard setting. Each crystal was relaxed beforehand in r²SCAN+rVV10 in VASP. The learned potential PET-MAD ranked its faces and endings, and with D3 chose the arrangement, and but for magnetic metals and some other magnets set the film's thinning and inner displacements and each slab's far face, which DFT holds as they are. r²SCAN+rVV10 in our DFT code (PAW, 480 eV, dipole correction) relaxed up to 6 Å on each side of the interface, and the same atoms of each slab alone, for up to three pairs of endings. The values are those of the pair with the highest work of separation less the cost of its two cuts, which is the potential's less what the bare slabs gain in DFT. Band edges are those of the unstrained bulk crystals in HSE06, plus any spin–orbit shift from r²SCAN in VASP, lined up by the atoms' potentials in each slab's middle, and followed to the interface along any field there.", "check_against_measurements": {"summary": "The barriers were compared with published measurements on 249 pairs, whatever face was measured and with a pair's two barriers related by its measured gap, and were 0.45 eV off for electrons and 0.53 for holes (root mean square), with the largest misses on wide gaps. Their differences between two substrates under one metal beat predicting none, though for electrons only narrowly without the gaps of over 5 eV, but those between two metals on one substrate didn't: they were 0.44 eV off against 0.38, though 70% of those measured at 0.2 eV or more had the right sign. The works were compared with those of 62 pairs, mostly from liquid drops on ceramics or glass and then raised by 28% (the median by which the solid metals' calculated surface energies exceed their liquids' measured surface tensions), and were 0.76 J/m² too high on average, most of all on nitrides, SiC and diamond, and their differences were worse than predicting none (1.04 against 0.54 J/m²). The dipole is unchecked. Where two metals' barriers were calculated to differ by 0.65 eV or more, the measured difference was typically a third of that, so a ranking of metals is the calculation's, and may not hold in real contacts. The 25 electron barriers that were calculated at 0.6 eV or less, with 1.5 eV or more for holes, were 0.5 eV too low on average. About a fifth of the library was added after this comparison: most of its magnets, ordered alloys and semimetals, every crystal of over 24 atoms, and those with Pr, Nd or a noble gas. Eleven electron barriers with those metals, seven of them Cr's, were then 0.77 eV off, or 0.43 without Cr on BN, which was 2.2 eV too low. Three more were stopped unfinished.", "properties": {"electron barrier": {"bar": "missed, with an error in a change of substrate of 0.63 eV, against a bar of 0.40 and 1.31 for predicting no change", "least_change_taken_as_resolved": "0.65 eV"}, "hole barrier": {"bar": "missed, with an error in a change of substrate of 0.80 eV, against a bar of 0.40 and 1.71 for predicting no change", "least_change_taken_as_resolved": "0.8 eV"}}, "failed": {"a barrier's change between two metals on one substrate": "an error of 0.44 eV, against a bar of 0.40 and 0.38 for predicting no change", "work of separation": "an error in a change of 1.04 J/m², against a bar of 0.45 and 0.54 for predicting no change"}}, "known_limit": "Against measurements of liquid metals on crystals with a gap, this method's works of separation did worse than predicting no change. They are those of ideal, clean faces, and can be many times the measured ones, above all on diamond, SiC and nitrides.", "warnings": ["Nothing tests how far the two crystals would react in time, or whether this interface could be grown. Other faces, endings or oxygen contents can give very different values."], "substrate": {"formula": "SrZrO3", "space_group": "Pm-3m", "lattice_lengths_A": [4.14, 4.14, 4.14], "face": "(100)", "cells_in_the_ending": 1, "outer_planes_before_relaxing": "ZrO₂, SrO at 2.1 Å", "on_the_relaxed_bare_face": "each element's outermost atom lies at a depth of 0.0 Å for O, 0.0 Å for Zr and 1.8 Å for Sr", "hse06_gap_eV": 4.85, "r2scan_rvv10_gap_without_spin_orbit_coupling_eV": 3.9, "spin_orbit_coupling_included": true, "bare_ionisation_energy_eV": 5.75, "bare_electron_affinity_eV": 0.9}, "film": {"formula": "YSi2", "space_group": "I4_1/amd", "lattice_lengths_A": [3.953, 3.953, 14.593], "face": "(001)", "cells_in_the_ending": 1, "outer_planes_before_relaxing": "Si, Y at 1.2 Å, Si at 2.4 Å", "on_the_relaxed_bare_face": "each element's outermost atom lies at a depth of 0.0 Å for Si and 1.1 Å for Y", "note": "The lattice lengths are the unstrained crystal's, and the bare levels the strained film's.", "bare_work_function_eV": 4.68}, "fit": "1 cell of YSi₂(001) on 1 of SrZrO₃(100), with [100] along [010], in 17.1 Å² and 37 atoms; the film is strained by +4.7% and +4.7% in the plane and −7.3% along its normal", "values": {"electron_barrier_eV": 1.88, "hole_barrier_eV": 2.97, "work_of_separation_J_per_m2": 1.29, "shortest_distance_across_A": 2.29, "interface_dipole_eV": 1.9}, "standard_errors": {"work_of_separation_J_per_m2": 0.07, "electron_barrier_eV": 0.83, "hole_barrier_eV": 0.83, "interface_dipole_eV": 0.99, "shortest_distance_across_A": 0.02}, "definitions": {"electron_barrier_eV": "The substrate's conduction edge less the Fermi level.", "hole_barrier_eV": "The Fermi level less the substrate's valence edge.", "work_of_separation_J_per_m2": "The energy to part the interface into two relaxed slabs, with the film still strained.", "shortest_distance_across_A": "The shortest distance between an atom of the substrate and one of the film.", "interface_dipole_eV": "How far joining raises the film's levels against the substrate's, from where a common vacuum level puts them.", "standard_errors": "Rough allowances for tied endings, a field in a slab, charge in r²SCAN's bands or a semimetal's gap on the k-mesh. They aren't statistical, and leave out the method's own error."}, "search": ["the learned potential PET-MAD, with D3's dispersion, relaxed 32 placings of 2 pairs of endings, and has a work of separation of 1.31 J/m² for this one", "SrZrO₃ ends, before relaxing and in one cell of its face, in ZrO₂, SrO at 2.1 Å", "YSi₂ ends, before relaxing and in one cell of its face, in Si, Y at 1.2 Å, Si at 2.4 Å"], "other_endings": ["in the same DFT with SrZrO₃ ending in SrO, ZrO₂ at 2.1 Å, which ranks 0.13 J/m² behind: electron barrier 0.22 eV, hole barrier 4.63 eV, dipole +3.88 eV and work of separation 1.15 J/m², with a bare ionisation energy of 5.43 eV for SrZrO₃ and Y–O nearest across (its joined cell's furthest atom, of Y, moved 1.49 Å; less sure, for charge in r²SCAN's own bands and a rearranged joined cell)", "another pair of endings ties with the first, in this ranking or in the potential's alone, so its values could have come first"], "bonding": "shortest distance across 2.29 Å (Y–O, the film's atom first); contacts within 1.17 times their covalent radii and 0.7 Å of both atoms' shortest: Y–O 5.8 per nm² at 2.29 Å, Si–Zr 11.7 per nm² at 3.01 Å", "structure": {"cell_A": [[4.14, 0.0, 0.0], [0.0, 4.14, 0.0], [0.0, 0.0, 48.0]], "symbols": "Sr O Zr O O Sr O Zr O O Sr O Zr O O Sr O Zr O O Sr O Zr O O Si Y Si Si Y Si Si Y Si Si Y Si", "substrate_atoms": 25, "positions_from_the_learned_potential_A": [[0.01, 0.01, 7.72], [2.05, 2.05, 7.41], [2.07, 2.07, 9.44], [4.14, 2.06, 9.49], [2.07, 4.14, 9.49], [4.14, 4.14, 11.63], [2.07, 2.07, 11.57], [2.07, 2.07, 13.62], [0.0, 2.07, 13.62], [2.07, 0.0, 13.62], [0.0, 0.0, 15.69], [2.07, 2.07, 15.69], [2.07, 2.07, 17.76], [0.0, 2.07, 17.76], [2.07, 0.0, 17.76], [0.0, 0.0, 19.83], [2.07, 2.07, 19.83], [2.05, 2.07, 21.89], [0.02, 2.07, 21.91], [2.13, 0.0, 21.85], [3.88, 0.0, 23.93], [2.26, 2.07, 23.97], [1.91, 2.07, 26.0], [3.98, 2.08, 26.4], [1.8, 0.01, 25.55], [1.94, 2.09, 40.59], [4.01, 0.02, 39.53], [1.94, 2.09, 38.32], [4.01, 2.09, 37.16], [1.95, 0.02, 36.0], [4.02, 2.09, 34.88], [4.01, 0.02, 33.8], [1.95, 2.09, 32.65], [4.02, 0.02, 31.52], [1.95, 0.02, 30.4], [3.96, 2.07, 28.73], [1.89, 0.0, 28.11]], "relaxed_positions_A": [[0.01, 0.01, 7.72], [2.05, 2.05, 7.41], [2.07, 2.07, 9.44], [4.14, 2.06, 9.49], [2.07, 4.14, 9.49], [4.14, 4.14, 11.63], [2.07, 2.07, 11.57], [2.07, 2.07, 13.62], [0.0, 2.07, 13.62], [2.07, 0.0, 13.62], [0.0, 0.0, 15.69], [2.07, 2.07, 15.69], [2.07, 2.07, 17.76], [0.0, 2.07, 17.76], [2.07, 0.0, 17.76], [0.0, 0.0, 19.83], [2.07, 2.07, 19.83], [2.04, 2.07, 21.89], [0.0, 2.07, 21.91], [2.1, 0.0, 21.84], [3.88, 0.0, 23.93], [2.26, 2.07, 23.97], [1.92, 2.07, 25.99], [3.98, 2.08, 26.43], [1.79, 0.0, 25.52], [1.95, 2.08, 40.67], [4.02, 0.01, 39.61], [1.96, 2.09, 38.4], [4.02, 2.08, 37.24], [1.96, 0.01, 36.08], [4.03, 2.08, 34.96], [4.02, 0.01, 33.88], [1.96, 2.08, 32.75], [4.03, 0.01, 31.61], [1.96, 0.01, 30.46], [3.96, 2.08, 28.72], [1.89, 0.01, 28.17]], "largest_force_eV_per_A": 0.061}, "run_times": ["structure search with the learned potential PET-MAD and D3 (37 atoms): 116 s on 16 vCPUs (AMD EPYC).", "r²SCAN+rVV10 potentials and edges of a bulk crystal in our DFT code (5 atoms): 4 s on 16 vCPUs (AMD EPYC).", "HSE06 band edges of a bulk crystal in our DFT code (5 atoms): 7 s on 16 vCPUs (AMD EPYC).", "r²SCAN+rVV10 relaxation of a slab in our DFT code, 5 runs (12 to 37 atoms): 18 to 109 s each on 16 vCPUs (AMD EPYC, Intel Xeon).", "r²SCAN+rVV10 single point of a slab in our DFT code, 5 runs (12 to 37 atoms): 8 to 40 s each on 16 vCPUs (AMD EPYC)."]}